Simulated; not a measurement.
{"material": "P6₃/mmc Ti(10-11) on F-43m VFeSb(110)", "family": "metals on semiconductors and insulators", "design": {"substrate": "VFeSb", "film": "Ti", "fit": 1}, "method": "One abrupt interface between two stoichiometric slabs in vacuum, at 0 K, with the film strained to the substrate. Indices are on the axes of each space group's standard setting. Each crystal was relaxed beforehand in r²SCAN+rVV10 in VASP. The learned potential PET-MAD ranked its faces and endings, and with D3 chose the arrangement, and but for magnetic metals and some other magnets set the film's thinning and inner displacements and each slab's far face, which DFT holds as they are. r²SCAN+rVV10 in our DFT code (PAW, 480 eV, dipole correction) relaxed up to 6 Å on each side of the interface, and the same atoms of each slab alone, for up to three pairs of endings. The values are those of the pair with the highest work of separation less the cost of its two cuts, which is the potential's less what the bare slabs gain in DFT. Band edges are those of the unstrained bulk crystals in HSE06, plus any spin–orbit shift from r²SCAN in VASP, lined up by the atoms' potentials in each slab's middle, and followed to the interface along any field there.", "check_against_measurements": {"summary": "The barriers were compared with published measurements on 249 pairs, whatever face was measured and with a pair's two barriers related by its measured gap, and were 0.45 eV off for electrons and 0.53 for holes (root mean square), with the largest misses on wide gaps. Their differences between two substrates under one metal beat predicting none, though for electrons only narrowly without the gaps of over 5 eV, but those between two metals on one substrate didn't: they were 0.44 eV off against 0.38, though 70% of those measured at 0.2 eV or more had the right sign. The works were compared with those of 62 pairs, mostly from liquid drops on ceramics or glass and then raised by 28% (the median by which the solid metals' calculated surface energies exceed their liquids' measured surface tensions), and were 0.76 J/m² too high on average, most of all on nitrides, SiC and diamond, and their differences were worse than predicting none (1.04 against 0.54 J/m²). The dipole is unchecked. Where two metals' barriers were calculated to differ by 0.65 eV or more, the measured difference was typically a third of that, so a ranking of metals is the calculation's, and may not hold in real contacts. The 25 electron barriers that were calculated at 0.6 eV or less, with 1.5 eV or more for holes, were 0.5 eV too low on average. About a fifth of the library was added after this comparison: most of its magnets, ordered alloys and semimetals, every crystal of over 24 atoms, and those with Pr, Nd or a noble gas. Eleven electron barriers with those metals, seven of them Cr's, were then 0.77 eV off, or 0.43 without Cr on BN, which was 2.2 eV too low. Three more were stopped unfinished.", "properties": {"electron barrier": {"bar": "missed, with an error in a change of substrate of 0.63 eV, against a bar of 0.40 and 1.31 for predicting no change", "least_change_taken_as_resolved": "0.65 eV"}, "hole barrier": {"bar": "missed, with an error in a change of substrate of 0.80 eV, against a bar of 0.40 and 1.71 for predicting no change", "least_change_taken_as_resolved": "0.8 eV"}}, "failed": {"a barrier's change between two metals on one substrate": "an error of 0.44 eV, against a bar of 0.40 and 0.38 for predicting no change", "work of separation": "an error in a change of 1.04 J/m², against a bar of 0.45 and 0.54 for predicting no change"}}, "known_limit": "Against measurements of liquid metals on crystals with a gap, this method's works of separation did worse than predicting no change. They are those of ideal, clean faces, and can be many times the measured ones, above all on diamond, SiC and nitrides. Our DFT code often warns that a k-mesh, which is shifted off Γ, lacks the crystal's symmetry. For 107 bulk crystals with that warning, the HSE06 gaps were within 0.1 eV of VASP's. Its effect on the slabs is untested.", "warnings": ["Nothing tests how far the two crystals would react in time, or whether this interface could be grown. Other faces, endings or oxygen contents can give very different values."], "caution": "Some of these results are doubtful; see the notes after them.", "substrate": {"formula": "VFeSb", "space_group": "F-43m", "lattice_lengths_A": [5.738, 5.738, 5.738], "face": "(110)", "cells_in_the_ending": 1, "outer_planes_before_relaxing": "VFeSb, VFeSb at 2.0 Å", "on_the_relaxed_bare_face": "each element's outermost atom lies at a depth of 0.0 Å for Sb, 0.5 Å for Fe and 0.5 Å for V", "hse06_gap_eV": 1.44, "r2scan_rvv10_gap_without_spin_orbit_coupling_eV": 0.6, "spin_orbit_coupling_included": true, "bare_ionisation_energy_eV": 4.92, "bare_electron_affinity_eV": 3.48}, "film": {"formula": "Ti", "space_group": "P6_3/mmc", "lattice_lengths_A": [2.93, 2.93, 4.638], "face": "(10-11)", "cells_in_the_ending": 1, "outer_planes_before_relaxing": "Ti, Ti at 0.4 Å, Ti at 2.2 Å, Ti at 2.6 Å", "note": "The lattice lengths are the unstrained crystal's, and the bare levels the strained film's.", "bare_work_function_eV": 4.05}, "fit": "6 cells of Ti(10-11) on 4 of VFeSb(110), with [1-10-1] along [1-1-2], in 93.1 Å² and 204 atoms; the film is strained by +2.4% and −2.1% in the plane and −0.3% along its normal", "values": {"electron_barrier_eV": 0.59, "hole_barrier_eV": 0.85, "work_of_separation_J_per_m2": 3.98, "shortest_distance_across_A": 2.36, "interface_dipole_eV": -0.02}, "standard_errors": {}, "definitions": {"electron_barrier_eV": "The substrate's conduction edge less the Fermi level.", "hole_barrier_eV": "The Fermi level less the substrate's valence edge.", "work_of_separation_J_per_m2": "The energy to part the interface into two relaxed slabs, with the film still strained.", "shortest_distance_across_A": "The shortest distance between an atom of the substrate and one of the film.", "interface_dipole_eV": "How far joining raises the film's levels against the substrate's, from where a common vacuum level puts them."}, "search": ["the learned potential PET-MAD, with D3's dispersion, relaxed 32 placings, and has a work of separation of 4.18 J/m² for this one", "VFeSb ends, before relaxing and in one cell of its face, in VFeSb, VFeSb at 2.0 Å", "Ti ends, before relaxing and in one cell of its face, in Ti, Ti at 0.4 Å, Ti at 2.2 Å, Ti at 2.6 Å"], "other_endings": [], "bonding": "shortest distance across 2.36 Å (Ti–Fe, the film's atom first); contacts within 1.17 times their covalent radii and 0.7 Å of both atoms' shortest: Ti–Fe 8.6 per nm² at 2.36–3.05 Å, Ti–V 10.7 per nm² at 2.62–3.07 Å, Ti–Sb 11.8 per nm² at 2.65–3.27 Å", "structure": {"cell_A": [[4.058, 5.738, 0.0], [-12.173, 5.738, 0.0], [0.0, 0.0, 48.0]], "symbols": "V Fe Sb V Fe Sb V Fe Sb V Fe Sb V Fe Sb V Fe Sb V Fe Sb V Fe Sb V Fe Sb V Fe Sb V Fe Sb V Fe Sb V Fe Sb V Fe Sb V Fe Sb V Fe Sb V Fe Sb V Fe Sb V Fe Sb V Fe Sb V Fe Sb V Fe Sb V Fe Sb V Fe Sb V Fe Sb V Fe Sb V Fe Sb V Fe Sb V Fe Sb V Fe Sb V Fe Sb V Fe Sb V Fe Sb V Fe Sb V Fe Sb V Fe Sb V Fe Sb V Fe Sb V Fe Sb V Fe Sb V Fe Sb V Fe Sb V Fe Sb V Fe Sb Ti Ti Ti Ti Ti Ti Ti Ti Ti Ti Ti Ti Ti Ti Ti Ti Ti Ti Ti Ti Ti Ti Ti Ti Ti Ti Ti Ti Ti Ti Ti Ti Ti Ti Ti Ti Ti Ti Ti Ti Ti Ti Ti Ti Ti Ti Ti Ti Ti Ti Ti Ti Ti Ti Ti Ti Ti Ti Ti Ti Ti Ti Ti Ti Ti Ti Ti Ti Ti Ti Ti Ti", "substrate_atoms": 132, "positions_from_the_learned_potential_A": [[-8.12, 5.59, 7.5], [-6.09, 9.94, 7.5], [-8.12, 8.42, 7.08], [-6.09, 8.59, 9.2], [-8.12, 7.09, 9.28], [-6.09, 5.71, 9.41], [-8.11, 5.7, 11.4], [-6.09, 10.01, 11.41], [-8.12, 8.56, 11.3], [-6.09, 8.61, 13.38], [-8.12, 7.17, 13.38], [-6.09, 5.74, 13.38], [-8.12, 5.74, 15.41], [-6.09, 10.04, 15.41], [-8.12, 8.61, 15.41], [-6.09, 8.61, 17.43], [-8.12, 7.17, 17.43], [-6.09, 5.74, 17.43], [-8.12, 5.74, 19.46], [-6.09, 10.04, 19.46], [-8.12, 8.61, 19.46], [-6.09, 8.61, 21.49], [-8.12, 7.17, 21.49], [-6.09, 5.74, 21.49], [-8.14, 5.74, 23.52], [-6.11, 10.05, 23.52], [-8.13, 8.62, 23.51], [-6.11, 8.55, 25.54], [-8.12, 7.15, 25.48], [-6.1, 5.67, 25.48], [-8.04, 5.51, 27.46], [-6.0, 9.96, 27.67], [-8.1, 8.4, 27.65], [-4.06, 5.59, 7.5], [-6.09, 4.2, 7.5], [-4.06, 8.42, 7.08], [-2.03, 8.59, 9.2], [-4.06, 7.09, 9.28], [-2.03, 5.71, 9.41], [-4.06, 5.7, 11.4], [-6.09, 4.27, 11.41], [-4.06, 8.56, 11.3], [-2.03, 8.61, 13.38], [-4.06, 7.17, 13.38], [-2.03, 5.74, 13.38], [-4.06, 5.74, 15.41], [-6.09, 4.3, 15.41], [-4.06, 8.61, 15.41], [-2.03, 8.61, 17.43], [-4.06, 7.17, 17.43], [-2.03, 5.74, 17.43], [-4.06, 5.74, 19.46], [-6.09, 4.3, 19.46], [-4.06, 8.61, 19.46], [-2.03, 8.61, 21.49], [-4.06, 7.17, 21.49], [-2.03, 5.74, 21.49], [-4.05, 5.73, 23.49], [-6.09, 4.25, 23.47], [-4.08, 8.62, 23.49], [-2.02, 8.55, 25.51], [-4.08, 7.08, 25.39], [-2.03, 5.71, 25.51], [-4.12, 5.45, 27.45], [-6.16, 4.24, 27.55], [-4.08, 8.27, 27.5], [-8.12, 11.33, 7.5], [2.03, 4.2, 7.5], [-0.0, 2.68, 7.08], [-10.14, 8.59, 9.2], [-0.0, 1.35, 9.28], [-10.15, 5.71, 9.41], [-8.11, 11.43, 11.4], [2.03, 4.27, 11.41], [-0.0, 2.83, 11.3], [-10.14, 8.61, 13.38], [0.0, 1.43, 13.38], [-10.14, 5.74, 13.38], [0.0, 0.0, 15.41], [2.03, 4.3, 15.41], [-0.0, 2.87, 15.41], [-10.14, 8.61, 17.43], [-0.0, 1.43, 17.43], [-10.14, 5.74, 17.43], [0.0, 0.0, 19.46], [2.03, 4.3, 19.46], [-0.0, 2.87, 19.46], [-10.14, 8.61, 21.49], [-0.0, 1.43, 21.49], [-10.14, 5.74, 21.49], [-12.16, 5.74, 23.54], [2.03, 4.31, 23.52], [0.01, 2.86, 23.53], [2.03, 2.87, 25.58], [0.04, 1.45, 25.56], [-10.14, 5.69, 25.6], [-8.09, 11.32, 27.61], [2.02, 4.42, 27.66], [0.02, 2.7, 27.73], [-0.0, 5.59, 7.5], [-2.03, 4.2, 7.5], [-4.06, 2.68, 7.08], [-2.03, 2.85, 9.2], [-0.0, 7.09, 9.28], [2.03, 5.71, 9.41], [0.0, 5.7, 11.4], [-2.03, 4.27, 11.41], [-4.06, 2.83, 11.3], [-2.03, 2.87, 13.38], [0.0, 7.17, 13.38], [2.03, 5.74, 13.38], [-0.0, 5.74, 15.41], [-2.03, 4.3, 15.41], [-4.06, 2.87, 15.41], [-2.03, 2.87, 17.43], [0.0, 7.17, 17.43], [2.03, 5.74, 17.43], [-0.0, 5.74, 19.46], [-2.03, 4.3, 19.46], [-4.06, 2.87, 19.46], [-2.03, 2.87, 21.49], [0.0, 7.17, 21.49], [2.03, 5.74, 21.49], [0.01, 5.74, 23.52], [-2.01, 4.28, 23.49], [-4.04, 2.87, 23.51], [-2.01, 2.87, 25.6], [-0.01, 7.15, 25.5], [2.06, 5.74, 25.56], [-0.03, 5.61, 27.5], [-2.01, 4.3, 27.56], [-4.07, 2.67, 27.64], [-5.38, 7.39, 40.92], [-2.71, 6.57, 40.52], [-5.45, 2.82, 38.89], [-4.15, 7.69, 38.44], [-2.24, 6.75, 36.64], [-4.96, 5.92, 36.25], [-3.74, 7.84, 34.42], [-1.03, 7.05, 34.06], [-4.6, 6.15, 32.04], [-2.56, 8.25, 31.85], [-0.52, 7.17, 30.11], [-3.21, 6.53, 29.63], [0.71, 4.52, 40.92], [-8.8, 9.44, 40.52], [-11.54, 5.69, 38.89], [1.94, 4.82, 38.44], [-8.32, 9.62, 36.64], [1.12, 3.05, 36.25], [2.34, 4.97, 34.42], [-7.12, 9.86, 34.03], [1.46, 3.14, 32.28], [3.49, 5.19, 31.89], [-6.92, 10.03, 29.91], [2.5, 3.55, 29.78], [-4.7, 4.52, 40.92], [-2.04, 3.7, 40.52], [-0.72, 5.69, 38.89], [-3.47, 4.82, 38.44], [-1.56, 3.88, 36.64], [-4.29, 3.05, 36.25], [-3.07, 4.97, 34.42], [-0.38, 4.16, 34.08], [-3.93, 3.26, 32.23], [-1.87, 5.36, 31.91], [-0.04, 4.43, 29.99], [-2.64, 3.72, 29.78], [-10.79, 7.39, 40.92], [-8.12, 6.57, 40.52], [-6.81, 8.56, 38.89], [-9.56, 7.69, 38.44], [-7.65, 6.75, 36.64], [-10.38, 5.92, 36.25], [-9.15, 7.84, 34.42], [-6.45, 7.04, 34.08], [-9.97, 5.97, 32.17], [-7.95, 8.08, 31.83], [-6.17, 7.04, 29.5], [-9.01, 6.44, 29.68], [0.03, 7.39, 40.92], [-1.36, 0.83, 40.52], [-0.04, 2.82, 38.89], [-2.79, 1.95, 38.44], [-0.89, 1.01, 36.64], [0.45, 5.92, 36.25], [-2.39, 2.1, 34.42], [0.29, 1.24, 34.02], [0.89, 6.02, 32.16], [-1.3, 2.45, 31.88], [0.54, 1.37, 30.16], [2.05, 6.42, 29.4], [-6.05, 10.26, 40.92], [-7.45, 3.7, 40.52], [-6.13, 5.69, 38.89], [-8.88, 4.82, 38.44], [-6.97, 3.88, 36.64], [-5.64, 8.78, 36.25], [-8.48, 4.97, 34.42], [-5.77, 4.21, 34.07], [-5.28, 8.91, 32.11], [-7.19, 5.36, 31.83], [-5.33, 4.35, 29.88], [-8.07, 3.88, 29.78]], "relaxed_positions_A": [[-8.12, 5.59, 7.5], [-6.09, 9.94, 7.5], [-8.12, 8.42, 7.08], [-6.09, 8.59, 9.2], [-8.12, 7.09, 9.28], [-6.09, 5.71, 9.41], [-8.11, 5.7, 11.4], [-6.09, 10.01, 11.41], [-8.12, 8.56, 11.3], [-6.09, 8.61, 13.38], [-8.12, 7.17, 13.38], [-6.09, 5.74, 13.38], [-8.12, 5.74, 15.41], [-6.09, 10.04, 15.41], [-8.12, 8.61, 15.41], [-6.09, 8.61, 17.43], [-8.12, 7.17, 17.43], [-6.09, 5.74, 17.43], [-8.12, 5.74, 19.46], [-6.09, 10.04, 19.46], [-8.12, 8.61, 19.46], [-6.09, 8.61, 21.49], [-8.12, 7.17, 21.49], [-6.09, 5.74, 21.49], [-8.14, 5.75, 23.52], [-6.1, 10.07, 23.56], [-8.11, 8.62, 23.51], [-6.12, 8.59, 25.54], [-8.11, 7.2, 25.53], [-6.12, 5.71, 25.49], [-8.02, 5.51, 27.52], [-6.0, 10.02, 27.75], [-8.08, 8.45, 27.68], [-4.06, 5.59, 7.5], [-6.09, 4.2, 7.5], [-4.06, 8.42, 7.08], [-2.03, 8.59, 9.2], [-4.06, 7.09, 9.28], [-2.03, 5.71, 9.41], [-4.06, 5.7, 11.4], [-6.09, 4.27, 11.41], [-4.06, 8.56, 11.3], [-2.03, 8.61, 13.38], [-4.06, 7.17, 13.38], [-2.03, 5.74, 13.38], [-4.06, 5.74, 15.41], [-6.09, 4.3, 15.41], [-4.06, 8.61, 15.41], [-2.03, 8.61, 17.43], [-4.06, 7.17, 17.43], [-2.03, 5.74, 17.43], [-4.06, 5.74, 19.46], [-6.09, 4.3, 19.46], [-4.06, 8.61, 19.46], [-2.03, 8.61, 21.49], [-4.06, 7.17, 21.49], [-2.03, 5.74, 21.49], [-4.06, 5.74, 23.5], [-6.09, 4.27, 23.5], [-4.08, 8.62, 23.5], [-2.02, 8.58, 25.48], [-4.09, 7.1, 25.43], [-2.02, 5.75, 25.52], [-4.11, 5.49, 27.42], [-6.15, 4.25, 27.54], [-4.06, 8.32, 27.52], [-8.12, 11.33, 7.5], [2.03, 4.2, 7.5], [-0.0, 2.68, 7.08], [-10.14, 8.59, 9.2], [-0.0, 1.35, 9.28], [-10.15, 5.71, 9.41], [-8.11, 11.43, 11.4], [2.03, 4.27, 11.41], [-0.0, 2.83, 11.3], [-10.14, 8.61, 13.38], [0.0, 1.43, 13.38], [-10.14, 5.74, 13.38], [0.0, 0.0, 15.41], [2.03, 4.3, 15.41], [0.0, 2.87, 15.41], [-10.14, 8.61, 17.43], [0.0, 1.43, 17.43], [-10.14, 5.74, 17.43], [0.0, 0.0, 19.46], [2.03, 4.3, 19.46], [0.0, 2.87, 19.46], [-10.14, 8.61, 21.49], [0.0, 1.43, 21.49], [-10.14, 5.74, 21.49], [-12.15, 5.75, 23.54], [2.04, 4.32, 23.55], [0.02, 2.87, 23.52], [2.05, 2.89, 25.56], [0.05, 1.48, 25.58], [-10.13, 5.73, 25.64], [-8.07, 11.41, 27.64], [2.06, 4.49, 27.71], [0.03, 2.79, 27.71], [-0.0, 5.59, 7.5], [-2.03, 4.2, 7.5], [-4.06, 2.68, 7.08], [-2.03, 2.85, 9.2], [-0.0, 7.09, 9.28], [2.03, 5.71, 9.41], [0.0, 5.7, 11.4], [-2.03, 4.27, 11.41], [-4.06, 2.83, 11.3], [-2.03, 2.87, 13.38], [0.0, 7.17, 13.38], [2.03, 5.74, 13.38], [0.0, 5.74, 15.41], [-2.03, 4.3, 15.41], [-4.06, 2.87, 15.41], [-2.03, 2.87, 17.43], [0.0, 7.17, 17.43], [2.03, 5.74, 17.43], [0.0, 5.74, 19.46], [-2.03, 4.3, 19.46], [-4.06, 2.87, 19.46], [-2.03, 2.87, 21.49], [0.0, 7.17, 21.49], [2.03, 5.74, 21.49], [0.01, 5.75, 23.52], [-2.0, 4.29, 23.53], [-4.04, 2.88, 23.5], [-1.99, 2.9, 25.56], [0.01, 7.17, 25.51], [2.07, 5.78, 25.57], [-0.0, 5.68, 27.52], [-1.99, 4.41, 27.63], [-4.04, 2.73, 27.61], [-5.44, 7.48, 41.0], [-2.78, 6.66, 40.59], [-5.52, 2.91, 38.97], [-4.21, 7.78, 38.52], [-2.3, 6.84, 36.71], [-5.03, 6.0, 36.32], [-3.8, 7.93, 34.49], [-1.11, 7.14, 34.1], [-4.65, 6.21, 32.15], [-2.66, 8.3, 31.91], [-0.56, 7.28, 30.09], [-3.23, 6.52, 29.67], [0.65, 4.61, 41.0], [-8.86, 9.53, 40.59], [-11.6, 5.77, 38.97], [1.88, 4.91, 38.52], [-8.39, 9.71, 36.71], [1.06, 3.14, 36.32], [2.28, 5.06, 34.49], [-7.2, 9.97, 34.11], [1.41, 3.27, 32.34], [3.44, 5.31, 31.95], [-7.01, 10.14, 29.95], [2.42, 3.51, 29.83], [-4.76, 4.61, 41.0], [-2.1, 3.79, 40.59], [-0.78, 5.77, 38.97], [-3.53, 4.91, 38.52], [-1.62, 3.97, 36.71], [-4.35, 3.14, 36.32], [-3.13, 5.06, 34.49], [-0.45, 4.27, 34.14], [-3.99, 3.35, 32.27], [-1.93, 5.42, 31.97], [-0.11, 4.53, 30.03], [-2.67, 3.72, 29.82], [-10.85, 7.48, 41.0], [-8.19, 6.66, 40.59], [-6.87, 8.64, 38.97], [-9.62, 7.78, 38.52], [-7.71, 6.84, 36.71], [-10.44, 6.0, 36.32], [-9.21, 7.93, 34.49], [-6.52, 7.12, 34.12], [-10.05, 6.14, 32.27], [-8.01, 8.19, 31.89], [-6.17, 7.25, 29.77], [-8.97, 6.46, 29.8], [-0.03, 7.48, 41.0], [-1.42, 0.92, 40.59], [-0.11, 2.91, 38.97], [-2.86, 2.04, 38.52], [-0.95, 1.1, 36.71], [0.38, 6.0, 36.32], [-2.45, 2.19, 34.49], [0.23, 1.36, 34.09], [0.81, 6.16, 32.24], [-1.33, 2.53, 31.94], [0.51, 1.46, 30.15], [2.04, 6.4, 29.53], [-6.12, 10.35, 41.0], [-7.51, 3.79, 40.59], [-6.19, 5.77, 38.97], [-8.94, 4.91, 38.52], [-7.04, 3.97, 36.71], [-5.7, 8.87, 36.32], [-8.54, 5.06, 34.49], [-5.84, 4.29, 34.12], [-5.36, 9.05, 32.19], [-7.29, 5.41, 31.91], [-5.39, 4.5, 29.85], [-8.11, 3.88, 29.82]], "largest_force_eV_per_A": 0.071}, "notes_on_the_results": {"warnings": ["The slab of VFeSb carries a field, by which its levels are put 0.24 eV lower at the interface than in its middle. The values are less sure for that.", "Alone, the slab of VFeSb has states deep in its gap, as a face that isn't fully reconstructed does. Its bare levels, the dipole and the work may therefore be far from a real surface's, and so may the line-up where the crystals hardly bond."]}, "run_times": ["structure search with the learned potential PET-MAD and D3 (204 atoms): 539 s on 16 vCPUs (AMD EPYC).", "r²SCAN+rVV10 potentials and edges of a bulk crystal in our DFT code (3 atoms): 7 s on 16 vCPUs (Intel Xeon).", "HSE06 band edges of a bulk crystal in our DFT code (3 atoms): 13 s on 16 vCPUs (AMD EPYC).", "r²SCAN+rVV10 relaxation of a slab in our DFT code, 3 runs (72 to 204 atoms): 206 to 1,379 s each on 16 vCPUs (Intel Xeon).", "r²SCAN+rVV10 single point of a slab in our DFT code, 2 runs (132 to 204 atoms): 351 to 748 s each on 60 vCPUs (Intel Xeon).", "r²SCAN+rVV10 single point of a slab in our DFT code (72 atoms): 278 s on 16 vCPUs (Intel Xeon)."]}